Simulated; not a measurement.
{"property": "energy of slip along a plane", "host": "Cu3Pd", "host_structure": "L1₂", "slip": "slip by 1/6[1 1 -2] on (1 1 1)", "series": ["The slip by 1/6[1 1 -2] on (1 1 1) in L1₂ crystals", "Slip in L1₂ Cu3Pd"], "definition": "It's the generalised stacking-fault energy: the excess over the perfect crystal, for each unit of area, as the crystal above a plane slips on that below. Its highest value is the unstable fault energy, and isn't a dislocation's Peierls barrier. On the straight path the atoms and the cell relax only along the normal. No atom relaxes along the vector, and the plane keeps its smallest cell, so a lower route may exist. Where the plane has unlike gaps between its layers of atoms, the curve is for one of them, which the structure shows.", "method": "r²SCAN, with plane waves and PAW, in a leaning periodic cell of 40 atoms with no vacuum, and one slip plane in its 21 Å. The learned potential PET-MAD mapped 77 shifts, up to 0.5 Å to either side of the straight path. It found no route over 4% lower, and r²SCAN's top fell by under 2% when it was shaken and freed sideways. The plane waves faded out smoothly about a cutoff of 450 eV, with Gaussian smearing of 0.2 eV, and energies are taken to zero width. It was relaxed on 7×7×2 k-points, and its energy is on 11×11×2. The DFT code's search for lower electronic states ran on each final structure, on the coarser mesh, and included magnetic ones. PBEsol, RPBE and LDA repeated the highest points and the end as single points on r²SCAN's structures, at 360, 360 and 360 eV. The structures were scaled by 0.995 for PBEsol, 1.024 for RPBE and 0.984 for LDA, which brings the pure host to that functional's own volume. There is no spin–orbit coupling, and no vibration or temperature. Neighbours are listed out to 3.17 Å, or to 1.22 times the nearest one's distance if that is more.", "known_errors": "The energy of slip hasn't been checked against measurements. Cells half as long again moved six curves' tops by 0.3% on average. A search on a wider grid, with about four times the points, found no lower unbroken path for any of 20 curves drawn at random.", "geometry_r2SCAN": {"vector_in_the_printed_cells_ang": [-1.298, -0.75, 0.0], "its_length_ang": 1.499, "gap_between_the_atomic_planes_ang": 2.12}, "straight_path": {"highest_energy_mJ_per_m2": {"r2SCAN": 185, "PBEsol": 196, "RPBE": 157, "LDA": 206}, "agreement": "The methods agree on the sign. They span 49, or 26% of their mean size.", "its_share_of_the_vector": 0.57, "steepest_slope_r2SCAN_GPa": 3.44, "curve_r2SCAN": {"share_of_the_vector": [0.1, 0.2, 0.3, 0.4, 0.5, 0.57, 0.6, 0.7, 0.8, 0.9, 1.0], "energy_mJ_per_m2": [19.2, 65.1, 116, 157, 180, 185, 184, 171, 147, 126, 127], "restoring_stress_GPa": [2.47, 3.43, 3.22, 2.27, 0.98, 0.05, -0.32, -1.34, -1.68, -0.9, 1.35], "expansion_along_the_normal_ang": [0.01, 0.02, 0.04, 0.05, 0.06, 0.06, 0.06, 0.05, 0.04, 0.03, 0.02], "shortest_distance_across_the_plane_ang": ["Cu–Cu 2.56", "Cu–Cu 2.53", "Cu–Cu 2.52", "Cu–Cu 2.52", "Cu–Cu 2.52", "Cu–Cu 2.52", "Cu–Cu 2.52", "Cu–Cu 2.52", "Cu–Cu 2.53", "Cu–Cu 2.54", "Cu–Cu 2.56"]}, "at_the_highest_point_r2SCAN": {"on_the_coarser_mesh_mJ_per_m2": 188, "nearest_inequivalent_atoms": [{"element": "Cu", "height_ang": -1.15, "neighbours_ang": "1 Cu at 2.518, 1 Pd at 2.549, 2 Cu at 2.570, 1 Pd at 2.573, 4 Cu at 2.598, 2 Pd at 2.597, 1 Cu at 3.102", "bader_charge_e": 0.12}, {"element": "Pd", "height_ang": -1.1, "neighbours_ang": "2 Cu at 2.549, 6 Cu at 2.597, 3 Cu at 2.610, 1 Pd at 3.029, 1 Cu at 3.157", "bader_charge_e": -0.38}, {"element": "Cu", "height_ang": -1.06, "neighbours_ang": "2 Cu at 2.518, 2 Pd at 2.597, 4 Cu at 2.598, 2 Cu at 2.639, 1 Pd at 2.644, 1 Cu at 2.978, 1 Pd at 3.157", "bader_charge_e": 0.12}, {"element": "Cu", "height_ang": 1.01, "neighbours_ang": "2 Cu at 2.518, 2 Pd at 2.597, 4 Cu at 2.598, 2 Cu at 2.639, 1 Pd at 2.644, 1 Cu at 2.978, 1 Pd at 3.157", "bader_charge_e": 0.12}, {"element": "Pd", "height_ang": 1.04, "neighbours_ang": "2 Cu at 2.549, 6 Cu at 2.597, 3 Cu at 2.610, 1 Pd at 3.029, 1 Cu at 3.157", "bader_charge_e": -0.38}, {"element": "Cu", "height_ang": 1.1, "neighbours_ang": "1 Cu at 2.518, 1 Pd at 2.549, 2 Cu at 2.570, 1 Pd at 2.573, 4 Cu at 2.598, 2 Pd at 2.597, 1 Cu at 3.102", "bader_charge_e": 0.12}], "cell_ang": [[5.194, 0.0, 0.0], [2.597, 4.498, 0.0], [1.857, 1.072, 21.26]], "atoms_ang": ["Cu 3.895 3.748 1.031", "Cu 5.194 1.499 1.031", "Cu 6.492 3.748 1.032", "Pd 2.597 1.499 1.032", "Cu 3.895 0.750 3.152", "Cu 2.597 2.998 3.152", "Cu 1.298 0.750 3.153", "Pd 5.194 2.998 3.153", "Cu 6.492 2.249 5.272", "Cu 5.194 4.498 5.272", "Cu 3.895 2.249 5.274", "Pd 7.790 4.498 5.275", "Cu 3.895 3.748 7.396", "Cu 5.194 1.499 7.396", "Cu 6.492 3.748 7.392", "Pd 2.597 1.499 7.390", "Cu 3.895 0.750 9.481", "Cu 2.597 2.998 9.481", "Cu 1.298 0.750 9.568", "Pd 5.194 2.998 9.531", "Cu 5.752 1.822 11.722", "Cu 4.453 4.070 11.722", "Cu 3.155 1.822 11.635", "Pd 7.050 4.070 11.671", "Cu 3.155 3.321 13.806", "Cu 4.453 1.072 13.806", "Cu 5.752 3.321 13.810", "Pd 1.857 1.072 13.813", "Cu 5.752 4.820 15.930", "Cu 7.050 2.571 15.930", "Cu 8.349 4.820 15.928", "Pd 4.453 2.571 15.928", "Cu 5.752 1.822 18.050", "Cu 4.453 4.070 18.050", "Cu 3.155 1.822 18.049", "Pd 7.050 4.070 18.049", "Cu 3.155 3.321 20.171", "Cu 4.453 1.072 20.171", "Cu 5.752 3.321 20.171", "Pd 1.857 1.072 20.170"]}}, "straight_path's_end": "It still bears a restoring stress of +1.3 GPa in r²SCAN, so it isn't at a minimum, and its energy would fall if it relaxed along the vector.", "energy_at_the_straight_path's_end_mJ_per_m2": {"r2SCAN": 127, "PBEsol": 128, "RPBE": 102, "LDA": 138}, "perfect_crystal_r2SCAN": {"space_group": "Pm-3m (221)", "unstrained_cell_to_which_the_indices_refer": {"a_ang": 3.672, "b_ang": 3.672, "c_ang": 3.672, "alpha": 90.0, "beta": 90.0, "gamma": 90.0}, "bulk_modulus_at_fixed_shape_and_sites_GPa": 168, "atoms": [{"element": "Cu", "neighbours_ang": "8 Cu at 2.597, 4 Pd at 2.597", "bader_charge_e": 0.13}, {"element": "Pd", "neighbours_ang": "12 Cu at 2.597", "bader_charge_e": -0.39}]}, "run_times": ["r²SCAN relaxation of the perfect crystal, in the DFT code (4 atoms): 22 s on 8 vCPUs (AMD EPYC).", "a search of paths of slip on the learned potential PET-MAD (24 atoms): 29 s on 16 vCPUs (Intel Xeon).", "r²SCAN single points of the perfect crystal, in the DFT code (40 atoms): 799 s on 8 vCPUs (Intel Xeon).", "r²SCAN relaxations and single points along a slip, in the DFT code, 12 runs (40 atoms): 319 to 631 s each on 16 vCPUs (AMD EPYC 9755, Intel Xeon 6975P-C, Intel Xeon Platinum 8488C).", "PBEsol search for the perfect crystal's volume, in the DFT code (4 atoms): 15 s on 8 vCPUs (Intel Xeon).", "PBEsol single points on r²SCAN's structures, in the DFT code (40 atoms): 378 s on 16 vCPUs (AMD EPYC 9755).", "RPBE search for the perfect crystal's volume, in the DFT code (4 atoms): 21 s on 8 vCPUs (Intel Xeon).", "RPBE single points on r²SCAN's structures, in the DFT code (40 atoms): 344 s on 16 vCPUs (Intel Xeon 6975P-C).", "LDA search for the perfect crystal's volume, in the DFT code (4 atoms): 13 s on 8 vCPUs (Intel Xeon).", "LDA single points on r²SCAN's structures, in the DFT code (40 atoms): 394 s on 16 vCPUs (AMD EPYC 9755)."]}